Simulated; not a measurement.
{"formula": "Ba2Ta2TeO10", "space_group": "Pbca", "property": "lattice thermal conductivity", "of": {"temperature_K": 300}, "method": {"name": "the phonons' Boltzmann equation with three-phonon, four-phonon and isotope scattering, and wave-like tunnelling between branches, on forces from r²SCAN", "program": "The DFT code, phono3py 4.13 and FourPhonon 1.3, with our own scripts for the force constants", "known_error": "In our test of r²SCAN near 300 K on 44 crystals that are bonded in three dimensions, it lay typically 13% above single crystals' measured values and 50% above polycrystals', and one in ten was off by a factor of 2."}, "notes": ["The crystal is taken as perfectly ordered, and any mixing of its elements on one kind of site, as in a solid solution, would usually lower the conductivity, and greatly if their masses differ widely.", "The conductivity is a mean over directions, for the perfect lattice as it is at 0 K, whether or not that survives to this temperature.", "The force constants were fitted to the forces in 36 randomly displaced supercells, with Born charges found by perturbation theory with r²SCAN.", "The strongest bonds set the cubic forces' share, which says little of a loosely held atom.", "The carriers' medians are weighted by the heat that each mode carries, and that of the free path needn't be the product of the other two. These medians follow whichever modes still carry the heat, so more scattering can raise them.", "Branches are counted from the lowest at each wavevector.", "The phonons' mesh has 75 wavevectors, and a listed mode's share of the heat is that of all its equivalent wavevectors together. The modes nearest Γ also stand for the longer waves that the mesh misses, so their shares, and those of the lowest frequencies, depend on the mesh.", "Tunnelling between branches is in the conductivity, and is left out of the shares of the heat and of the medians.", "Wavevectors q are in the reciprocal axes of the conventional cell.", "The values leave out spin–orbit coupling.", "The remaining notes are on the crystal's structure and ground state.", "In a wide-gap oxide of Ti, V, Nb, Ta, Mo or W, the gap in r²SCAN is typically 0 to 15% below the measured edge of absorption, by our tests."], "values": {"conductivity_W_per_m_K": 2.3, "conductivity_by_axis_W_per_m_K": {"a": 3.0, "b": 1.5, "c": 2.5}, "isotopically_pure_conductivity_W_per_m_K": 2.4, "conductivity_in_100_nm_grains_W_per_m_K": 1.7, "conductivity_by_axis_within_one_100_nm_grain_W_per_m_K": {"a": 2.3, "b": 1.2, "c": 1.8}, "frequency_below_which_heat_is_carried_in_100_nm_grains_cm-1": {"50%": 50, "90%": 228}, "percent_of_heat_by_the_lowest_three_branches_in_100_nm_grains": 48, "lattice_thermal_diffusivity_mm2_per_s": 1.1, "isochoric_heat_capacity_MJ_per_m3_K": 2.1, "heat_carriers": {"median_free_path_nm": 34, "median_speed_km_per_s": 2.3, "median_lifetime_ps": 14, "percent_of_heat_capacity_that_carries_half_the_heat": 0.58}, "frequency_below_which_heat_is_carried_cm-1": {"50%": 43, "90%": 136}, "percent_of_heat_by_frequency_cm-1": {"0 to 50": 62, "50 to 100": 22, "100 to 150": 6, "150 to 200": 1, "200 to 250": 1, "250 to 300": 1, "300 to 350": 1, "over 350": 5}, "percent_of_heat_by_branch": {"1": 20, "2": 29, "3": 8, "4": 13, "5": 4, "6": 2, "7 to 180": 25}, "modes_that_carry_the_most_heat": [{"branch": 2, "at": "q = (0, 0, 1/5)", "equivalent_wavevectors": 2, "frequency_cm-1": 21, "speed_km_per_s": 2.9, "lifetime_ps": 74, "percent_of_heat": 5.2}, {"branch": 2, "at": "q = (1/5, 0, 0)", "equivalent_wavevectors": 2, "frequency_cm-1": 29, "speed_km_per_s": 2.9, "lifetime_ps": 43, "percent_of_heat": 4.5}, {"branch": 3, "at": "q = (0, 0, 1/5)", "equivalent_wavevectors": 2, "frequency_cm-1": 31, "speed_km_per_s": 4.3, "lifetime_ps": 24, "percent_of_heat": 3.6}, {"branch": 2, "at": "q = (1/5, 1/3, 0)", "equivalent_wavevectors": 4, "frequency_cm-1": 35, "speed_km_per_s": 2.6, "lifetime_ps": 25, "percent_of_heat": 3.4}, {"branch": 2, "at": "q = (1/5, 1/3, 1/5)", "equivalent_wavevectors": 8, "frequency_cm-1": 38, "speed_km_per_s": 2.4, "lifetime_ps": 16, "percent_of_heat": 3.3}, {"branch": 4, "at": "q = (1/5, 0, 0)", "equivalent_wavevectors": 2, "frequency_cm-1": 48, "speed_km_per_s": 4.1, "lifetime_ps": 14, "percent_of_heat": 3.1}, {"branch": 2, "at": "q = (1/5, 0, 1/5)", "equivalent_wavevectors": 4, "frequency_cm-1": 33, "speed_km_per_s": 2.5, "lifetime_ps": 24, "percent_of_heat": 3.1}, {"branch": 4, "at": "q = (0, 1/3, 0)", "equivalent_wavevectors": 2, "frequency_cm-1": 35, "speed_km_per_s": 3.7, "lifetime_ps": 17, "percent_of_heat": 3.0}], "heat_capacity_weighted_anharmonic_linewidth_percent_of_frequency": 1.8, "cubic_forces_at_classical_thermal_displacements_percent_of_harmonic": 13, "four_phonon_percent_of_heat_carrying_phonons_scattering": 5, "tunnelling_percent_of_conductivity": 14}, "structure": {"cell": {"a": 7.225, "b": 12.56, "c": 9.973}, "sites": [["Ba", "8c", 0.0132, 0.1424, 0.3899], ["Ta", "8c", 0.2031, 0.1042, 0.7546], ["Te", "4a", 0, 0, 0], ["O", "8c", 0.0552, 0.5829, 0.8305], ["O", "8c", 0.081, 0.1376, 0.9318], ["O", "8c", 0.122, 0.5541, 0.3461], ["O", "8c", 0.2199, 0.2421, 0.7045], ["O", "8c", 0.2327, 0.5151, 0.595]], "relaxed_in": "r²SCAN", "starting_structure": "a guess, made by putting other elements into another crystal's structure, and relaxing or resizing it with learned potentials"}, "ground_state": {"method": "r²SCAN", "program": "dft", "energy_above_hull_meV_per_atom": 0, "magnetic_order": "none"}, "notes_on_the_results": {"notes": ["The conductivity would be 5% higher without four-phonon scattering, and unchanged in the relaxation-time approximation.", "Our own correction for the longest sound waves, which phono3py's mesh samples poorly, gives 16% of the conductivity.", "The grains' walls are taken to scatter every phonon. The conductivity in grains includes 0.34 W/(m K) of tunnelling, which was calculated again with the walls' scattering added to the modes' widths. The values by axis within one grain include tunnelling.", "Tunnelling isn't calculated again for the mean values without four-phonon scattering and with one isotope of each element, but is held at 0.34 W/(m K).", "By the fitted force constants, the lowest optical mode at Γ is 41 cm⁻¹, moving the atoms mostly along c, with 37% of its kinetic energy on Ba, 28% on Ta, 18% on Te and 17% on O; and the lowest mode of the waves that double the cell, at q = (0, 1/2, 0), is 28 cm⁻¹, moving the atoms mostly along c, with 37% of its kinetic energy on Ta, 30% on Ba, 17% on O and 15% on Te. Under 40 cm⁻¹ the fit can be off by tens of cm⁻¹, and can hide a weak instability. A mode can be low because its atoms are heavy, so these shares needn't show which atom is held most loosely.", "A separate calculation of its harmonic spectrum, by frozen waves, found no imaginary mode at its own wavevectors."]}, "run_times": {"this_property": ["Drawing of randomly displaced supercells: 6 s on 4 vCPUs (Intel Xeon).", "r²SCAN single point, 40 runs: from 12 s (180 atoms, 1 k-point) to 1.8 min (300 atoms, 2 k-points) on 16 vCPUs, summing to 27 min.", "r²SCAN DFPT permittivity and Born charges with their ground state (60 atoms, 12 k-points, further k-points of its own for the field's response): 78 s on 16 vCPUs (Intel Xeon).", "phono3py and FourPhonon, phonon Boltzmann transport with three-phonon scattering and randomly sampled four-phonon processes, after a fit of force constants to given forces (60 atoms, 75 three-phonon q-points): 16 min on 16 vCPUs (Intel Xeon).", "Together these used 12 vCPU-hours."]}}